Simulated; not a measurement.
{"formula": "LaVOS2", "space_group": "C2/m", "property": "altermagnetism and spin splitting", "method": {"name": "r²SCAN", "program": "dft", "known_error": "Its classing of a given order agreed with a second analysis for all 137 antiferromagnets in our tests, so it is as sure as the calculated order and structure."}, "notes": ["These values belong to the calculated collinear order, which may well not be the real one, and another order would have others.", "The remaining notes are on the crystal's structure and ground state.", "r²SCAN can choose the wrong magnetic order, or give one to a crystal that really has none."], "caution": "The crystal's structure or ground state is in some doubt; see the notes after the results.", "values": {"is_altermagnet": false, "largest_spin_moment_within_a_sphere_μB": 1.75}, "structure": {"cell": {"a": 11.532, "b": 3.764, "c": 8.115, "beta": 90.5}, "sites": [["La", "4i", 0.2358, 0, 0.7097], ["V", "2a", 0, 0, 0], ["V", "2d", 0, 0.5, 0.5], ["O", "4i", 0.3357, 0, 0.4409], ["S", "4i", 0.041, 0, 0.301], ["S", "4i", 0.3646, 0, 0.035]], "relaxed_in": "r²SCAN", "starting_structure": "a guess, made by putting other elements into another crystal's structure, and relaxing or resizing it with learned potentials"}, "ground_state": {"method": "r²SCAN", "program": "dft", "energy_above_hull_meV_per_atom": 3, "magnetic_order": "antiferromagnetic", "kind_of_order_is_decided_in_this_method": false}, "notes_on_the_results": {"notes": ["In the calculated order, spins are parallel out to 4.47 Å, and opposed in all of the V1–V1 pairs at 6.07 Å and in all of the V2–V2 pairs at 6.07 Å. An element's sites are numbered as they come in the structure. The real crystal's pattern can be another.", "It isn't an altermagnet, since a translation takes one spin's atoms to the other's, which makes the two spins' bands the same at every k-point. None of the orders that were searched is one.", "The remaining notes are on the crystal's structure and ground state.", "The magnetic order is undecided, since the lowest states are too close to rank with confidence.", "Without a U, the gap in r²SCAN of a compound with moments on an open d shell can be several times too narrow."]}}